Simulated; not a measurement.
{"reaction": "SiH2Cl2 + (CH3)2NNH2 → SiHCl2NHN(CH3)2 + H2", "what": "Protolysis in the gas: the CH3N(CH3)NH of (CH3)2NNH2 takes the place of H on Si, and that leaves with its H.", "about": "One reaction of two uncharged molecules in the gas. The first is a precursor for atomic layer or chemical vapour deposition, a fragment of one or the product of its earlier exchanges, and the other a co-reactant, etchant, by-product or radical that it may meet. Such reactions run where doses overlap, and are only analogues of those on a surface. The reaction was listed by rule, so the same pair may react faster in another way, and its molecules may never have been made. Each is taken as a monomer, though some, such as BH3 and many of Al's, dimerise. Formulas show which atoms are joined, and no multiple bonds.", "method": {"program": "PySCF 2.15.1, in Gaussian basis sets with density fitting. Elements beyond Kr have scalar-relativistic core potentials, and lighter ones no relativity.", "search": "The learned potential OrbMol-v2 searched each molecule's shapes, conformers and spins. It sought the path from random guesses with the bonds half made, and by drawing the free molecules together, and followed each saddle down on both sides. Isomers of one complex are taken to interconvert freely.", "structures": "The lowest few forms of each molecule and the lowest path's saddles were relaxed in ωB97X-D3(BJ), in def2-TZVP with def2-SVP on C and H. So were that path's intermediates, and the reactants' complex and the deepest one where the potential binds them by over 34 kJ/mol, in one whole spin. That functional also gave the harmonic vibrations (by finite differences), the dipoles, the Mayer bond orders and the Hirshfeld charges, whose free atoms are spherical, spin-restricted Hartree–Fock ones.", "energies": "Single points on those structures in def2-TZVPD, with no counterpoise correction. ωB97M-V is the main method, and each molecule has the spin that is lowest in it. Open shells are unrestricted, and so is a singlet saddle, pair's complex or molecule with a partly filled d shell, where ωB97X-D3(BJ) finds that lower. Those states were tested for stability only in that functional, from which the others start. The d⁰ molecules of Cr, Ru and Os were tested too, unless a doubt says otherwise, but are taken as open shells only where all four functionals prefer that by 8 kJ/mol or more, since exact exchange favours it. Other singlet molecules are restricted and untested. r²SCAN has no exact exchange, and usually puts barriers too low. Spin–orbit coupling is left out, but for the levels of free O, OH and halogen atoms, which are from separate first-order PBE0 runs in our DFT code.", "CCSD(T)": "On restricted Hartree–Fock orbitals with a frozen core, in def2-TZVPP, plus MP2's change on going to def2-QZVPP. It isn't extrapolated to a complete basis. Transition metals' outer s and p shells, and the d shells of Ga to Br and In to I, are correlated in these valence bases with no counterpoise correction, which overbinds their saddles and complexes (by up to 26 kJ/mol, or 39%, in a few tests in MP2).", "thermal_terms": "Ideal gases at 1 bar, of rigid rotors with unscaled harmonic vibrations, each in one conformer. The entropy of modes under about 100 cm⁻¹ is damped by Grimme's formula. All the methods share these terms.", "rates": "Transition-state theory from the free reactants over each saddle, with Eckart's tunnelling. That is in series with their meeting, as hard spheres 5 Å across, and with the products' parting, by detailed balance with such a meeting (or for a single product, with its falling apart at kT/h). They're forward rates, in the limit of high pressure, with any complex in a steady state. An error of 10 kJ/mol changes one eightfold at 300 °C. The shared entropies' error can be tenfold too, and isn't in the spread."}, "known_errors": ["Against measurements on small molecules, ωB97M-V missed three of our five marks. Its reaction enthalpies are off by 7 kJ/mol on average (8%) in 27 cases with no transition metal, which passed, and by 20 (24%) in 14 with one, which missed. Its 16 rates of abstraction are off threefold on average, which passed. Its 12 other rates are off twentyfold, and their changes between like cases by 106%, which missed. The worst are its only two of transition metals: Ti(NMe2)4 with NH3 is ten million times too slow, for no known reason, and Fe(CO)4 with H2, which changes spin, 20,000 times too fast. Its 20 activation energies are off by 7 kJ/mol (42%), which missed. In that order CCSD(T), which lacks that Ti case, is off by 6%, 16%, elevenfold, eightfold and 21%. Four more cases have no calculated rate. Nearly all the rates are of silanes and germanes, and none is of Mo, W, Ru, Rh or Ir, nor of an exchange between centres, a silylation, an addition to an oxo or a transfer of O.", "In 47 random cases with a rate, most of them small, a separate search from other random starts gave one over ten times higher in 1 (2%), by 300,000 times, and over ten times lower in 2.", "DFT refines only the potential's lowest saddle for a stage, unless that fails. "], "molecules": {"SiH2Cl2": {"spin": "singlet", "reacting_bonds": ["Si–H 1.47 Å, order 0.94"], "charges_e": ["Si +0.35"], "dipole_D": 1.23, "symmetry_number": 2}, "(CH3)2NNH2": {"spin": "singlet", "reacting_bonds": ["H–N 1.01 Å, order 0.99"], "dipole_D": 1.7, "symmetry_number": 1}, "SiHCl2NHN(CH3)2": {"spin": "singlet", "reacting_bonds": ["Si–N 1.69 Å, order 1.20; summed over that group's 2 donor atoms, 1.26"], "charges_e": ["Si +0.37"], "dipole_D": 3.15, "symmetry_number": 1}, "H2": {"spin": "singlet", "reacting_bonds": ["H–H 0.76 Å, order 1.00"], "dipole_D": 0.0, "symmetry_number": 2}}, "reaction_enthalpy_at_298_K_kJ_mol": {"ωB97M-V": -69.0, "PW6B95-D3(BJ)": -66.9, "PBE0-D3(BJ)": -64.5, "r²SCAN-D4": -71.4, "CCSD(T)": -68.0, "range": "6.9 kJ/mol, 10% of their mean size", "signs": "agree"}, "of_which_zero_point_kJ_mol": -20.9, "reaction_entropy_at_298_K_J_mol_K": -48.5, "ωB97M-V_reaction_free_energy_at_1_bar_kJ_mol": {"100 °C": -50.4, "200 °C": -45.2, "300 °C": -40.3, "400 °C": -35.6}, "paths": [{"whole_spin": "singlet", "tries": 176, "path": "The lowest found. A lower one may exist.", "stages": [{"saddle_between": "the reactants' complex and the products' complex, by descents on the potential, whose saddle is like this one", "imaginary_mode_cm-1": "1512i", "enthalpy_over_the_free_reactants_at_298_K_kJ_mol": {"ωB97M-V": 136.8, "PW6B95-D3(BJ)": 136.2, "PBE0-D3(BJ)": 123.5, "r²SCAN-D4": 120.9, "CCSD(T)": 145.7, "range": "24.8 kJ/mol, 19% of their mean size", "signs": "agree"}, "of_which_zero_point_kJ_mol": -7.3, "entropy_at_298_K_J_mol_K": -178.9, "parting": ["Si–H 1.77 Å, order 0.52", "H–N 1.25 Å, order 0.41"], "forming": ["Si–N 1.84 Å, order 0.79; summed over that group's 2 donor atoms, 0.82", "H–H 1.10 Å, order 0.41"], "other_bonds_between_the_two": ["Si–H 1.85 Å, order 0.20"], "charge_on_the_first_reactants_atoms_e": -0.19, "structure_Å": "Cl 0.00 0.00 0.00; Si -0.99 -1.88 -0.22; H -2.33 -1.40 0.14; H -1.81 -3.37 -0.71; Cl 0.17 -2.98 1.06; C 0.09 -3.34 -3.79; H 0.93 -3.99 -4.08; H 0.00 -2.53 -4.54; H -0.83 -3.93 -3.79; N 0.35 -2.82 -2.45; C 1.60 -2.08 -2.37; H 1.60 -1.18 -3.02; H 2.42 -2.74 -2.68; H 1.78 -1.76 -1.34; N -0.75 -2.02 -2.04; H -1.58 -2.87 -1.66; H -0.87 -1.18 -2.61"}], "lowest_complexes_found": [{"what": "the reactants' complex", "enthalpy_over_the_free_reactants_at_298_K_kJ_mol": {"ωB97M-V": -35.8, "PW6B95-D3(BJ)": -32.5, "PBE0-D3(BJ)": -35.1, "r²SCAN-D4": -33.5, "range": "3.3 kJ/mol, 10% of their mean size", "signs": "agree"}, "entropy_at_298_K_J_mol_K": -169.8, "parting": ["Si–H 1.48 Å, order 0.90", "H–N 1.02 Å, order 0.98"], "forming": ["Si–N 2.30 Å, order 0.35", "H–H 2.12 Å, order 0.00"], "charge_on_the_first_reactants_atoms_e": -0.22}]}], "rates": {"°C": [100, 200, 300, 400], "log10_rate_constant_cm3_per_molecule_and_s": {"ωB97M-V": [-34.1, -30.3, -27.8, -25.9], "PW6B95-D3(BJ)": [-34.0, -30.3, -27.7, -25.8], "PBE0-D3(BJ)": [-32.3, -28.9, -26.5, -24.9], "r²SCAN-D4": [-31.9, -28.6, -26.3, -24.7], "CCSD(T)": [-35.3, -31.3, -28.6, -26.6], "range": [3.4, 2.7, 2.3, 1.9]}, "ωB97M-V_log10_chance_per_collision": [-24.7, -20.9, -18.4, -16.6], "ωB97M-V_limited_at_300_°C_by": "a saddle", "ωB97M-V_tunnelling_factor_at_the_highest_saddle": [7.5, 2.9, 2.0, 1.6]}, "run_times": ["search over shapes, conformers and spins, with the learned potential OrbMol-v2, 4 runs (2 to 15 atoms): 12 to 32 s each on 4 vCPUs (AMD EPYC, Intel Xeon).", "ωB97X-D3(BJ) relaxations and vibrations, and single points in four functionals, in PySCF, 3 runs (2 to 12 atoms): 8 to 291 s each on 4 vCPUs (AMD EPYC).", "ωB97X-D3(BJ) relaxations and vibrations, and single points in four functionals, in PySCF (15 atoms): 460 s on 8 vCPUs (AMD EPYC).", "search for a reaction's path, with the learned potential OrbMol-v2, 2 runs (17 atoms): 465 to 504 s each on 16 vCPUs (AMD EPYC).", "ωB97X-D3(BJ) saddle search and vibrations, and single points in four functionals, in PySCF (17 atoms): 590 s on 8 vCPUs (AMD EPYC).", "ωB97X-D3(BJ) relaxation of a complex, its vibrations, and single points in four functionals, in PySCF (17 atoms): 1,760 s on 8 vCPUs (AMD EPYC).", "CCSD(T) in a triple-zeta basis, and MP2 in that and a quadruple-zeta one, in PySCF, 2 runs (15 to 17 atoms): 2,159 to 2,364 s each on 16 vCPUs (AMD EPYC).", "CCSD(T) in a triple-zeta basis, and MP2 in that and a quadruple-zeta one, in PySCF, 2 runs (2 to 5 atoms): 4 to 63 s each on 4 vCPUs (AMD EPYC).", "CCSD(T) in a triple-zeta basis, and MP2 in that and a quadruple-zeta one, in PySCF (12 atoms): 357 s on 8 vCPUs (AMD EPYC)."]}